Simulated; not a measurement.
{"series": "On bare bixbyite In₂O₃(111), one In atom takes 3 Cl and then one CH₃CN after another", "what_changes": "their number", "about": "These values are gathered from the members' own records, and the series may have further members that aren't given here. A pair of members is compared in the methods that have both. The methods disagree on it if two put it in opposite orders, each by more than any stated margin, and it's otherwise too close to tell if one is within that margin. Signs are counted likewise. A percentage is null where the mean size is within the margin. Agreement between methods doesn't show that they're right.", "quantities": [{"quantity": "the energy of the whole removal from this site, in eV", "methods_and_checks": ["A model of a step in thermal atomic layer etching. Materials and reagents are varied systematically, so this pair needn't be a known or workable etch. Each value is the energy of its equation's right side less the left, so a large positive one is a very unfavourable step. What isn't in square brackets is a gas. Each gas is the one written molecule, though some would condense or form dimers, as those of Al and Ga do strongly. Plane-wave PAW DFT, with no zero-point terms. Learned potentials proposed the structures, r²SCAN+rVV10 converged them, and any other method is a single point on those. RPBE has no dispersion term, so can put a state that dispersion binds, as it does a large adsorbed molecule, far too high. This sort of step hasn't been checked against measurements on surfaces. With two or more ligands on the atom, one search alone can miss a far lower form. "], "members": [{"member": "1", "note": "[surface] + 3 HCl + CH₃CN → [vacancy, 3 H] + InCl₃(CH₃CN).", "r²SCAN+rVV10": -2.28, "HSE06-D3(BJ)": -2.37, "rev-vdW-DF2": -2.09, "RPBE": -2.15, "ωB97M-V": -2.27}, {"member": "2", "note": "[surface] + 3 HCl + 2 CH₃CN → [vacancy, 3 H] + InCl₃(CH₃CN)₂. Its own record lists a doubt.", "r²SCAN+rVV10": -2.79, "HSE06-D3(BJ)": -2.82, "rev-vdW-DF2": -2.5, "RPBE": -2.34, "ωB97M-V": -2.76}], "agreement": {"margin": 0.03, "all methods but RPBE": {"on_each_member's_sign": {"agree": 2, "disagree": 0}, "on_each_pair's_order": {"agree": 1, "disagree": 0}}, "all methods": {"on_each_member's_sign": {"agree": 2, "disagree": 0}, "on_each_pair's_order": {"agree": 1, "disagree": 0}}, "HSE06-D3(BJ) against r²SCAN+rVV10": {"on_each_member's_sign": {"agree": 2, "disagree": 0}, "on_each_pair's_order": {"agree": 1, "disagree": 0}, "mean_difference": -0.06, "mean_absolute_difference_as_percent_of_the_mean_size": 2.4, "mean_absolute_difference_in_changes_between_members_as_percent_of_their_mean_size": 11.8}, "rev-vdW-DF2 against r²SCAN+rVV10": {"on_each_member's_sign": {"agree": 2, "disagree": 0}, "on_each_pair's_order": {"agree": 1, "disagree": 0}, "mean_difference": 0.24, "mean_absolute_difference_as_percent_of_the_mean_size": 9.5, "mean_absolute_difference_in_changes_between_members_as_percent_of_their_mean_size": 19.6}, "ωB97M-V against r²SCAN+rVV10": {"on_each_member's_sign": {"agree": 2, "disagree": 0}, "on_each_pair's_order": {"agree": 1, "disagree": 0}, "mean_difference": 0.02, "mean_absolute_difference_as_percent_of_the_mean_size": 0.8, "mean_absolute_difference_in_changes_between_members_as_percent_of_their_mean_size": 3.9}, "RPBE against r²SCAN+rVV10": {"on_each_member's_sign": {"agree": 2, "disagree": 0}, "on_each_pair's_order": {"agree": 1, "disagree": 0}, "mean_difference": 0.29, "mean_absolute_difference_as_percent_of_the_mean_size": 11.4, "mean_absolute_difference_in_changes_between_members_as_percent_of_their_mean_size": 62.7}}}, {"quantity": "the energy of the whole removal from the bulk crystal, in eV", "methods_and_checks": ["A model of a step in thermal atomic layer etching. Materials and reagents are varied systematically, so this pair needn't be a known or workable etch. Each value is the energy of its equation's right side less the left, so a large positive one is a very unfavourable step. What isn't in square brackets is a gas. Each gas is the one written molecule, though some would condense or form dimers, as those of Al and Ga do strongly. Plane-wave PAW DFT, with no zero-point terms. Learned potentials proposed the structures, r²SCAN+rVV10 converged them, and any other method is a single point on those. RPBE has no dispersion term, so can put a state that dispersion binds, as it does a large adsorbed molecule, far too high. This sort of step hasn't been checked against measurements on surfaces. With two or more ligands on the atom, one search alone can miss a far lower form. "], "members": [{"member": "1", "note": "[In's share of the crystal] + 3 HCl + CH₃CN → InCl₃(CH₃CN) + 1.5 H₂O.", "r²SCAN+rVV10": -1.04, "HSE06-D3(BJ)": -1.23, "rev-vdW-DF2": -1.17, "RPBE": -1.84, "ωB97M-V": -1.09}, {"member": "2", "note": "[In's share of the crystal] + 3 HCl + 2 CH₃CN → InCl₃(CH₃CN)₂ + 1.5 H₂O. Its own record lists a doubt.", "r²SCAN+rVV10": -1.56, "HSE06-D3(BJ)": -1.68, "rev-vdW-DF2": -1.57, "RPBE": -2.02, "ωB97M-V": -1.58}], "agreement": {"margin": 0.03, "all methods but RPBE": {"on_each_member's_sign": {"agree": 2, "disagree": 0}, "on_each_pair's_order": {"agree": 1, "disagree": 0}}, "all methods": {"on_each_member's_sign": {"agree": 2, "disagree": 0}, "on_each_pair's_order": {"agree": 1, "disagree": 0}}, "HSE06-D3(BJ) against r²SCAN+rVV10": {"on_each_member's_sign": {"agree": 2, "disagree": 0}, "on_each_pair's_order": {"agree": 1, "disagree": 0}, "mean_difference": -0.155, "mean_absolute_difference_as_percent_of_the_mean_size": 11.9, "mean_absolute_difference_in_changes_between_members_as_percent_of_their_mean_size": 13.5}, "rev-vdW-DF2 against r²SCAN+rVV10": {"on_each_member's_sign": {"agree": 2, "disagree": 0}, "on_each_pair's_order": {"agree": 1, "disagree": 0}, "mean_difference": -0.07, "mean_absolute_difference_as_percent_of_the_mean_size": 5.4, "mean_absolute_difference_in_changes_between_members_as_percent_of_their_mean_size": 23.1}, "ωB97M-V against r²SCAN+rVV10": {"on_each_member's_sign": {"agree": 2, "disagree": 0}, "on_each_pair's_order": {"agree": 1, "disagree": 0}, "mean_difference": -0.035, "mean_absolute_difference_as_percent_of_the_mean_size": 2.7, "mean_absolute_difference_in_changes_between_members_as_percent_of_their_mean_size": 5.8}, "RPBE against r²SCAN+rVV10": {"on_each_member's_sign": {"agree": 2, "disagree": 0}, "on_each_pair's_order": {"agree": 1, "disagree": 0}, "mean_difference": -0.63, "mean_absolute_difference_as_percent_of_the_mean_size": 48.5, "mean_absolute_difference_in_changes_between_members_as_percent_of_their_mean_size": 65.4}}}]}